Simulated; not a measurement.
{"reaction": "Ti(N(CH3)2)2Cl2 + BH3 → TiH(N(CH3)2)2Cl + BH2Cl", "what": "Exchange of ligands in the gas: Cl on Ti changes places with H on the B of BH3.", "about": "One reaction of two uncharged molecules in the gas. The first is a precursor for atomic layer or chemical vapour deposition, a fragment of one or the product of its earlier exchanges, and the other a co-reactant, etchant, by-product or radical that it may meet. Such reactions run where doses overlap, and are only analogues of those on a surface. The reaction was listed by rule, so the same pair may react faster in another way, and its molecules may never have been made. Each is taken as a monomer, though some, such as BH3 and many of Al's, dimerise. Formulas show which atoms are joined, and no multiple bonds.", "method": {"program": "PySCF 2.15.1, in Gaussian basis sets with density fitting. Elements beyond Kr have scalar-relativistic core potentials, and lighter ones no relativity.", "search": "The learned potential OrbMol-v2 searched each molecule's shapes, conformers and spins. It sought the path from random guesses with the bonds half made, and by drawing the free molecules together, and followed each saddle down on both sides. Isomers of one complex are taken to interconvert freely.", "structures": "The lowest few forms of each molecule and the lowest path's saddles were relaxed in ωB97X-D3(BJ), in def2-TZVP with def2-SVP on C and H. So were that path's intermediates, and the reactants' complex and the deepest one where the potential binds them by over 34 kJ/mol, in one whole spin. That functional also gave the harmonic vibrations (by finite differences), the dipoles, the Mayer bond orders and the Hirshfeld charges, whose free atoms are spherical, spin-restricted Hartree–Fock ones.", "energies": "Single points on those structures in def2-TZVPD, with no counterpoise correction. ωB97M-V is the main method, and each molecule has the spin that is lowest in it. Open shells are unrestricted, and so is a singlet saddle, pair's complex or molecule with a partly filled d shell, where ωB97X-D3(BJ) finds that lower. Those states were tested for stability only in that functional, from which the others start. The d⁰ molecules of Cr, Ru and Os were tested too, unless a doubt says otherwise, but are taken as open shells only where all four functionals prefer that by 8 kJ/mol or more, since exact exchange favours it. Other singlet molecules are restricted and untested. r²SCAN has no exact exchange, and usually puts barriers too low. Spin–orbit coupling is left out, but for the levels of free O, OH and halogen atoms, which are from separate first-order PBE0 runs in our DFT code.", "CCSD(T)": "On restricted Hartree–Fock orbitals with a frozen core, in def2-TZVPP, plus MP2's change on going to def2-QZVPP. It isn't extrapolated to a complete basis. Transition metals' outer s and p shells, and the d shells of Ga to Br and In to I, are correlated in these valence bases with no counterpoise correction, which overbinds their saddles and complexes (by up to 26 kJ/mol, or 39%, in a few tests in MP2).", "thermal_terms": "Ideal gases at 1 bar, of rigid rotors with unscaled harmonic vibrations, each in one conformer. The entropy of modes under about 100 cm⁻¹ is damped by Grimme's formula. All the methods share these terms.", "rates": "Transition-state theory from the free reactants over each saddle, with Eckart's tunnelling. That is in series with their meeting, as hard spheres 5 Å across, and with the products' parting, by detailed balance with such a meeting (or for a single product, with its falling apart at kT/h). They're forward rates, in the limit of high pressure, with any complex in a steady state. An error of 10 kJ/mol changes one eightfold at 300 °C. The shared entropies' error can be tenfold too, and isn't in the spread."}, "known_errors": ["Against measurements on small molecules, ωB97M-V missed three of our five marks. Its reaction enthalpies are off by 7 kJ/mol on average (8%) in 27 cases with no transition metal, which passed, and by 20 (24%) in 14 with one, which missed. Its 16 rates of abstraction are off threefold on average, which passed. Its 12 other rates are off twentyfold, and their changes between like cases by 106%, which missed. The worst are its only two of transition metals: Ti(NMe2)4 with NH3 is ten million times too slow, for no known reason, and Fe(CO)4 with H2, which changes spin, 20,000 times too fast. Its 20 activation energies are off by 7 kJ/mol (42%), which missed. In that order CCSD(T), which lacks that Ti case, is off by 6%, 16%, elevenfold, eightfold and 21%. Four more cases have no calculated rate. Nearly all the rates are of silanes and germanes, and none is of Mo, W, Ru, Rh or Ir, nor of an exchange between centres, a silylation, an addition to an oxo or a transfer of O.", "In 47 random cases with a rate, most of them small, a separate search from other random starts gave one over ten times higher in 1 (2%), by 300,000 times, and over ten times lower in 2.", "DFT refines only the potential's lowest saddle for a stage, unless that fails. "], "molecules": {"Ti(N(CH3)2)2Cl2": {"spin": "singlet", "reacting_bonds": ["Ti–Cl 2.23 Å, order 1.03"], "dipole_D": 4.69, "symmetry_number": 1}, "BH3": {"spin": "singlet", "reacting_bonds": ["B–H 1.20 Å, order 0.98"], "charges_e": ["B +0.18"], "dipole_D": 0.0, "symmetry_number": 6}, "TiH(N(CH3)2)2Cl": {"spin": "singlet", "reacting_bonds": ["Ti–H 1.70 Å, order 0.93"], "dipole_D": 3.95, "symmetry_number": 1}, "BH2Cl": {"spin": "singlet", "reacting_bonds": ["B–Cl 1.74 Å, order 1.32"], "charges_e": ["B +0.17"], "dipole_D": 0.64, "symmetry_number": 2}}, "reaction_enthalpy_at_298_K_kJ_mol": {"ωB97M-V": 87.3, "PW6B95-D3(BJ)": 92.1, "PBE0-D3(BJ)": 92.0, "r²SCAN-D4": 98.8, "CCSD(T)": 98.8, "range": "11.5 kJ/mol, 12% of their mean size", "signs": "agree"}, "of_which_zero_point_kJ_mol": -0.4, "reaction_entropy_at_298_K_J_mol_K": 16.1, "ωB97M-V_reaction_free_energy_at_1_bar_kJ_mol": {"100 °C": 81.1, "200 °C": 79.2, "300 °C": 77.3, "400 °C": 75.4}, "paths": [{"whole_spin": "singlet", "tries": 100, "path": "The lowest found. A lower one may exist.", "stages": [{"no_barrier": "On the potential the free reactants can fall together into an intermediate with both the old and the new bonds with no barrier. ωB97X-D3(BJ) single points at 22 places on that approach, from +3 to -62 kJ/mol over those molecules in their lowest spins, show none over 4 kJ/mol, though one between two of them wouldn't show, and that functional and basis tend to bind more than ωB97M-V does."}, {"no_barrier": "On the potential the free products can fall together into an intermediate with both the old and the new bonds with no barrier. ωB97X-D3(BJ) single points at 26 places on that approach, from +4 to -174 kJ/mol over those molecules in their lowest spins, show none over 4 kJ/mol, though one between two of them wouldn't show, and that functional and basis tend to bind more than ωB97M-V does."}], "lowest_complexes_found": [{"what": "an intermediate with both the old and the new bonds", "enthalpy_over_the_free_reactants_at_298_K_kJ_mol": {"ωB97M-V": -57.5, "PW6B95-D3(BJ)": -71.0, "PBE0-D3(BJ)": -72.4, "r²SCAN-D4": -67.0, "range": "14.9 kJ/mol, 22% of their mean size", "signs": "agree"}, "entropy_at_298_K_J_mol_K": -159.8, "parting": ["Ti–Cl 2.52 Å, order 0.44", "B–H 1.24 Å, order 0.73"], "forming": ["Ti–H 2.03 Å, order 0.24", "B–Cl 1.92 Å, order 0.81"], "other_bonds_between_the_two": ["Ti–B 2.32 Å, order 0.33", "Ti–H 2.16 Å, order 0.15"], "charge_on_the_first_reactants_atoms_e": 0.15}, {"what": "the reactants' complex", "enthalpy_over_the_free_reactants_at_298_K_kJ_mol": {"ωB97M-V": -32.5, "PW6B95-D3(BJ)": -38.1, "PBE0-D3(BJ)": -40.6, "r²SCAN-D4": -38.3, "range": "8.1 kJ/mol, 22% of their mean size", "signs": "agree"}, "entropy_at_298_K_J_mol_K": -137.5, "parting": ["Ti–Cl 2.31 Å, order 0.79", "B–H 1.21 Å, order 0.93"], "forming": ["Ti–H 3.26 Å, order 0.00", "B–Cl 2.18 Å, order 0.46"], "charge_on_the_first_reactants_atoms_e": 0.29}]}], "rates": {"no_saddle": "The methods enter only by the reaction's free energy, so their agreement says nothing of the rate's error.", "°C": [100, 200, 300, 400], "log10_rate_constant_cm3_per_molecule_and_s": {"ωB97M-V": [-20.8, -18.1, -16.4, -15.2], "PW6B95-D3(BJ)": [-21.5, -18.7, -16.8, -15.5], "PBE0-D3(BJ)": [-21.5, -18.7, -16.8, -15.5], "r²SCAN-D4": [-22.4, -19.4, -17.4, -16.1], "CCSD(T)": [-22.4, -19.4, -17.4, -16.1], "range": [1.6, 1.3, 1.0, 0.9]}, "ωB97M-V_log10_chance_per_collision": [-11.6, -9.0, -7.3, -6.1], "ωB97M-V_limited_at_300_°C_by": "the products' parting, so this is only a ceiling, and the need to line up can make the real rate far lower"}, "run_times": ["search over shapes, conformers and spins, with the learned potential OrbMol-v2, 4 runs (4 to 21 atoms): 12 to 86 s each on 4 vCPUs (AMD EPYC).", "ωB97X-D3(BJ) relaxations and vibrations, and single points in four functionals, in PySCF, 2 runs (21 atoms): 1,658 to 2,539 s each on 8 vCPUs (AMD EPYC).", "ωB97X-D3(BJ) relaxations and vibrations, and single points in four functionals, in PySCF, 2 runs (4 atoms): 14 to 18 s each on 4 vCPUs (AMD EPYC).", "search for a reaction's path, with the learned potential OrbMol-v2 (25 atoms): 900 s on 16 vCPUs (AMD EPYC).", "ωB97X-D3(BJ) single points along a path, in PySCF, 2 runs (25 atoms): 726 to 815 s each on 16 vCPUs (AMD EPYC, Intel Xeon).", "ωB97X-D3(BJ) relaxation of a complex, its vibrations, and single points in four functionals, in PySCF, 2 runs (25 atoms): 2,149 to 2,749 s each on 16 vCPUs (AMD EPYC).", "CCSD(T) in a triple-zeta basis, and MP2 in that and a quadruple-zeta one, in PySCF, 2 runs (21 atoms): 6,484 to 10,412 s each on 32 vCPUs (AMD EPYC).", "CCSD(T) in a triple-zeta basis, and MP2 in that and a quadruple-zeta one, in PySCF, 2 runs (4 atoms): 5 to 42 s each on 4 vCPUs (AMD EPYC)."]}